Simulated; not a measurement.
{"property": "segregation of a dopant, solute or vacancy to a planar fault", "host": "GaAs", "host_structure": "zinc-blende", "fault": "coherent twin boundary on (1 1 1)", "guest": "Be on a site of Ga, at a charge of −1", "series": ["Guests on sites of Ga at the coherent twin boundary on (1 1 1) in zinc-blende GaAs"], "definition": "A segregation energy is that of the cell with the guest at a site, less that with it at the reference, 7.8 Å from the fault's middle. A negative one means that the fault binds the guest. The twin is a rotated one, which keeps the crystal's polarity. The cell has a uniform background of opposite charge, and no free carriers. The record is for this charge alone, which needn't be the stable one. The fault is polar: in r²SCAN an electron's potential energy steps by +0.001 eV across it, as the height rises towards the cation face. So a negative guest lies 0.001 eV higher anywhere above the fault, until free carriers screen the step. Its energies are shifted to count from the crystal on the other side, with the repeated cell's own field taken out. Every method takes r²SCAN's step, so they agree more than they otherwise would. ", "method": "r²SCAN in VASP 6.6.1, with plane waves and PAW, in a fixed periodic cell of 240 sites, in which the faults lie 16 Å apart and the guest 13.9 Å from its images. The learned potential PET-MAD, which knows no charge, relaxed 20 starts, with the guest or its neighbours pushed off each site. r²SCAN relaxed every atom, from each ideal site, shaken and without symmetry. It took the PAW files As, Ga and Be, and our own optimiser moved the atoms. Any Bader charges are critic2's, on VASP's grid, and any moments are within the PAW spheres. The plane waves had a cutoff of 350 eV, with Gaussian smearing of 0.01 eV, and energies are taken to zero width. The k-mesh was 2×2×1, shifted off Γ. Each final structure was run with and without spin, unless it had closed shells and a gap of over 0.4 eV, and the lower state kept. HSE06 and PBEsol repeated the main sites as single points on r²SCAN's structures, at 350 and 350 eV. The structures were scaled by 1.002 for PBEsol, which brings the pure host to that functional's own volume. HSE06 began from r²SCAN's spin, at the one k-point (¼, ¼, ¼) and with a coarser grid for the orbitals, and its energies add r²SCAN's change from those to its own mesh and grid. There is no spin–orbit coupling, and no vibration or temperature. Neighbours are listed out to 3.00 Å, or to 1.22 times the nearest one's distance if that is more. The clean fault's and the perfect crystal's values are from smaller cells, with their own meshes and cutoffs. VASP's warning BRMIX is harmless where it comes from starting a charged cell with neutral atoms' densities.", "known_errors": "No segregation energy has been checked against a measurement. Wider or longer cells moved ten guests' energies by 0.003 eV (3%) on average, and at most by 0.019. A search with about three times the starts, and harder shakes, changed one of 32 cases drawn at random by over 0.01 eV: an interstitial H, by 0.08. None of those guests had a lone pair. Any checks and tests that are quoted were made in another program, our DFT code, on like cells. On 33 cases in semiconductors, the two programs' segregation energies differed on average by 0.005 eV (2%) in r²SCAN and 0.004 (2%) in HSE06, and at most by 0.04 of 1.5 eV.", "segregation_energy_on_the_site_nearest_the_fault's_middle_eV": {"r2SCAN": 0.03, "HSE06": 0.028, "PBEsol": 0.031}, "agreement": "The methods agree on the sign. They span 0.003, or 10% of their mean size.", "lowest_site_near_the_fault": {"height_ang": -4.51, "segregation_energy_eV": {"r2SCAN": -0.001, "HSE06": -0.001, "PBEsol": -0.001}}, "sites": [{"height_ang": -1.23, "segregation_energy_eV": {"r2SCAN": 0.03, "HSE06": 0.028, "PBEsol": 0.031}, "r2SCAN": {"without_the_guest": {"stacking": "hexagonal", "neighbours_ang": "3 As at 2.458, 1 As at 2.469"}, "neighbours_ang": "3 As at 2.296, 1 As at 2.314", "move_off_the_site_ang": 0.01, "bader_charge_e": 1.5, "gap_on_a_mesh_that_misses_the_band_edges_eV": 1.64}}, {"height_ang": 2.05, "segregation_energy_eV": {"r2SCAN": 0.015, "HSE06": 0.013, "PBEsol": 0.011}, "r2SCAN": {"without_the_guest": {"stacking": "cubic", "neighbours_ang": "4 As at 2.455"}, "neighbours_ang": "4 As at 2.295", "move_off_the_site_ang": 0.01, "bader_charge_e": 1.5, "gap_on_a_mesh_that_misses_the_band_edges_eV": 1.63}}, {"height_ang": -4.51, "segregation_energy_eV": {"r2SCAN": -0.001, "HSE06": -0.001, "PBEsol": -0.001}, "r2SCAN": {"without_the_guest": {"stacking": "cubic", "neighbours_ang": "4 As at 2.456"}, "neighbours_ang": "4 As at 2.294", "move_off_the_site_ang": 0.0, "bader_charge_e": 1.5, "gap_on_a_mesh_that_misses_the_band_edges_eV": 1.66}}, {"height_ang": 5.33, "segregation_energy_eV": {"r2SCAN": 0.001}, "r2SCAN": {"without_the_guest": {"stacking": "cubic", "neighbours_ang": "4 As at 2.456"}, "neighbours_ang": "4 As at 2.294", "move_off_the_site_ang": 0.01, "bader_charge_e": 1.5, "gap_on_a_mesh_that_misses_the_band_edges_eV": 1.65}}, {"height_ang": -7.79, "role": "the reference", "stands_at_eV": 0.0, "r2SCAN": {"without_the_guest": {"stacking": "cubic", "neighbours_ang": "4 As at 2.456"}, "neighbours_ang": "4 As at 2.295", "move_off_the_site_ang": 0.01, "bader_charge_e": 1.5, "gap_on_a_mesh_that_misses_the_band_edges_eV": 1.66}}], "clean_fault_r2SCAN": {"energy_mJ_per_m2": 24.1, "expansion_along_the_normal_ang": 0.014, "volume_for_each_site_ang3": 22.83}, "perfect_crystal_r2SCAN": {"space_group": "F-43m (216)", "unstrained_cell_to_which_the_indices_refer": {"a_ang": 5.672, "b_ang": 5.672, "c_ang": 5.672, "alpha": 90.0, "beta": 90.0, "gamma": 90.0}, "bulk_modulus_at_fixed_shape_and_sites_GPa": 74, "unstrained_gap_on_its_own_denser_mesh_eV": 0.98}, "structures_r2SCAN": {"about": "The atoms are those nearest the guest, in Å from it, with z along the fault's normal.", "cell_ang": [[12.032, -6.947, 0.0], [0.0, 13.893, 0.0], [0.0, 0.0, 32.775]], "at_a_height_of_-1.23_ang": ["Be 0.000 0.000 0.000", "As 1.874 1.082 -0.766", "As -0.001 -2.164 -0.766", "As -1.875 1.081 -0.767", "As -0.001 -0.001 2.314", "Ga 1.994 1.151 -3.205", "Ga -0.002 -2.304 -3.205", "Ga -1.996 1.151 -3.205", "Ga 1.994 3.412 -0.018", "Ga 3.952 0.020 -0.018", "Ga -1.959 -3.433 -0.018", "Ga 1.957 -3.434 -0.018", "Ga -3.953 0.020 -0.018", "Ga -1.995 3.412 -0.018", "Ga 1.955 1.129 3.255", "Ga -0.001 -2.261 3.255", "Ga -1.959 1.129 3.254"], "at_the_reference": ["Be 0.000 0.000 0.000", "As -0.002 0.000 2.294", "As 1.875 1.081 -0.760", "As 0.000 -2.166 -0.760", "As -1.876 1.081 -0.760", "Ga -1.992 1.149 -3.201", "Ga 1.997 1.149 -3.200", "Ga 1.955 -1.129 3.233", "Ga -0.002 2.260 3.232", "Ga -1.959 -1.129 3.233", "Ga 0.002 -2.306 -3.201", "Ga 1.996 3.411 -0.018", "Ga -1.997 3.411 -0.018", "Ga 3.954 0.022 -0.018", "Ga -1.957 -3.436 -0.018", "Ga 1.957 -3.436 -0.018", "Ga -3.954 0.022 -0.018"]}, "run_times": ["r²SCAN relaxation of the perfect crystal, in VASP (2 atoms): 119 s on 16 vCPUs (AMD EPYC).", "r²SCAN relaxation of a fault, with single points of it and of the perfect crystal, in VASP, 2 runs (20 to 44 atoms): 1,407 to 1,869 s each on 32 vCPUs (AMD EPYC).", "a search of a guest's sites and forms on the learned potential PET-MAD (240 atoms): 92 s on 16 vCPUs (AMD EPYC).", "r²SCAN runs of the wide cell without a guest, in VASP, 2 runs (240 atoms): 804 to 3,618 s each on 32 vCPUs (AMD EPYC, Intel Xeon).", "r²SCAN relaxation and single point of a guest at one site, in VASP, 5 runs (240 atoms): 2,502 to 3,969 s each on 32 vCPUs (AMD EPYC).", "HSE06 single points on r²SCAN's structures, in VASP, 4 runs (240 atoms): 5,012 to 5,908 s each on 32 vCPUs (AMD EPYC, Intel Xeon).", "PBEsol search for the perfect crystal's volume, in VASP (2 atoms): 22 s on 16 vCPUs (Intel Xeon).", "PBEsol single points on r²SCAN's structures, in VASP, 4 runs (240 atoms): 380 to 425 s each on 32 vCPUs (AMD EPYC, Intel Xeon)."]}